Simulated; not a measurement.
{"formula": "BaSrTi2O6", "space_group": "Fm-3m", "property": "relaxed structure and ground state", "method": {"name": "revPBE+D3", "program": "dft", "in_general": "The crystal is relaxed with density functional theory in a plane-wave PAW code, using revPBE+D3, with spin. That is revPBE, a GGA functional, with the D3(BJ) correction for dispersion forces. DFT starts from a learned potential's guess (PET-MAD or PET-OMat) where that lies near the starting structure, and from the starting structure too where the guess goes far. A few collinear magnetic orders are tried wherever a moment survives, and the relaxation keeps the starting symmetry unless such an order lowers it. All this is at 0 K, for perfectly ordered crystals, without zero-point energy, spin–orbit coupling or a Hubbard U.", "caveats": ["The real crystal has Ba and Sr at random. This is an ordered cubic model of it, in which they alternate."]}, "values": {"volume_Å3_per_atom": 12.36, "density_g_per_cm3": 5.6, "formation_energy_eV_per_atom": -3.107, "band_gap_eV": 1.88, "least_direct_gap_eV": 1.88, "magnetic_order": "none"}, "structure": {"cell": {"a": 7.908}, "sites": [["Ba", "4a", 0, 0, 0], ["Sr", "4b", 0.5, 0.5, 0.5], ["Ti", "8c", 0.25, 0.25, 0.25], ["O", "24d", 0, 0.25, 0.25]], "relaxed_in": "revPBE+D3", "starting_structure": "a guess, made by putting Sr on some of the Ba sites of a supercell of BaTiO3", "before_relaxation": {"space_group": "Fm-3m", "cell": {"a": 7.899}, "sites": [["Ba", "4a", 0, 0, 0], ["Sr", "4b", 0.5, 0.5, 0.5], ["Ti", "8c", 0.25, 0.25, 0.25], ["O", "24d", 0, 0.25, 0.25]]}}, "notes_on_the_results": {"notes": ["Relaxed BaSrTi₂O₆: space group Fm-3m, 10 atoms in the primitive cell, 12.36 Å³ per atom, 5.60 g/cm³", "Neighbours: Ba has 12 O at 2.80 Å [BaO₁₂ cuboctahedron]. Sr has 12 O at 2.80 Å [SrO₁₂ cuboctahedron]. Ti has 6 O at 1.98 Å [TiO₆ octahedron]. O has 2 Ti at 1.98 Å (180° apart), 2 Ba at 2.80 Å and 2 Sr at 2.80 Å. The shortest Ba–Ti distance is 3.42 Å, Sr–Ti 3.42 Å, Ba–Sr 3.95 Å and Ti–Ti 3.95 Å.", "Formation energy: −3.107 eV per atom, from bcc Ba (space group Im-3m), fcc Sr (space group Fm-3m), ω-Ti (space group P6/mmm; revPBE+D3 puts this form 19 meV per atom lower than hcp Ti) and O₂ molecules.", "Magnetism: no moments survive from a start with parallel spins.", "Band gap (revPBE+D3): 1.88 eV, direct, at Γ."]}, "run_times": {"this_calculation": ["The learned potential PET-MAD, first guess at the structure, which DFT may not use (10 atoms): 14 s on 4 vCPUs (AMD EPYC).", "revPBE+D3 single point, 2 runs (10 atoms): 6 s (4×4×4 k-mesh, spin-polarised) and 6 s (7×7×7 k-mesh) on 4 vCPUs (Intel Xeon).", "revPBE+D3 relaxation (10 atoms, 4×4×4 k-mesh, 4 steps): 5 s on 4 vCPUs (Intel Xeon).", "revPBE+D3 single point with band energies, 2 runs (10 atoms, 4×4×4 k-mesh): 4 s (bands at 2 k-points) and 6 s (bands at 32 k-points) on 4 vCPUs (Intel Xeon).", "s-dftd3, D3 dispersion energies at several volumes (10 atoms): 1 s on 4 vCPUs (AMD EPYC).", "Together these used 2.8 vCPU-minutes."]}}